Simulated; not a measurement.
{"material": "Pnna BiTaO₄(010) on Pnnm RuP₂(010)", "family": "junctions of semiconductors and insulators", "design": {"substrate": "RuP2", "film": "BiTaO4", "fit": 1}, "method": "One abrupt interface between two stoichiometric slabs in vacuum, at 0 K, with the film strained to the substrate. Indices are on the axes of each space group's standard setting. Each crystal was relaxed beforehand in r²SCAN+rVV10 in VASP. The learned potential PET-MAD ranked its faces and endings, and with D3 chose the arrangement, and but for magnetic metals and some other magnets set the film's thinning and inner displacements and each slab's far face, which DFT holds as they are. r²SCAN+rVV10 in our DFT code (PAW, 480 eV, dipole correction) relaxed up to 6 Å on each side of the interface, and the same atoms of each slab alone, for up to three pairs of endings. The values are those of the pair with the highest work of separation less the cost of its two cuts, which is the potential's less what the bare slabs gain in DFT. Band edges are those of the unstrained bulk crystals in HSE06, plus any spin–orbit shift from r²SCAN in VASP, lined up by the atoms' potentials in each slab's middle, and followed to the interface along any field there.", "check_against_measurements": {"summary": "The valence offsets were compared with published measurements on 103 pairs, whatever face was measured, and the conduction offsets on 40, many of them derived from measured gaps. They were 0.91 and 0.93 eV off (root mean square). Half of the valence offsets were within 0.38 eV, but 19 missed by over 1 eV, and the worst by 3.9 eV. Sorted afterwards, those with a face that is said to be made neutral by a partly filled plane, or with a warning of a field, did no better than predicting no change, and those with a gap of over 6 eV were about 1.2 eV off. The work and the dipole are unchecked. About a fifth of the library was added after this comparison: most of its magnets, ordered alloys and semimetals, every crystal of over 24 atoms, and those with Pr, Nd or a noble gas.", "properties": {"valence offset": {"bar": "missed, with a mean error in a change of 0.92 eV, against a bar of 0.35 and 1.76 for predicting no change", "least_change_taken_as_resolved": "0.95 eV"}, "conduction offset": {"bar": "missed, with a mean error in a change of 0.70 eV, against a bar of 0.35 and 1.42 for predicting no change", "least_change_taken_as_resolved": "0.95 eV"}}}, "warnings": ["Nothing tests how far the two crystals would react in time, or whether this interface could be grown. Other faces, endings or oxygen contents can give very different values."], "caution": "Some of these results are doubtful; see the notes after them.", "substrate": {"formula": "RuP2", "space_group": "Pnnm", "lattice_lengths_A": [5.105, 5.891, 2.889], "face": "(010)", "cells_in_the_ending": 1, "outer_planes_before_relaxing": "P, Ru at 0.7 Å, P at 1.5 Å, P at 2.9 Å", "on_the_relaxed_bare_face": "each element's outermost atom lies at a depth of 0.0 Å for P and 0.9 Å for Ru", "hse06_gap_eV": 1.05, "r2scan_rvv10_gap_without_spin_orbit_coupling_eV": 0.61, "spin_orbit_coupling_included": true, "bare_ionisation_energy_eV": 6.23, "bare_electron_affinity_eV": 5.18}, "film": {"formula": "BiTaO4", "space_group": "Pnna", "lattice_lengths_A": [5.634, 11.756, 4.963], "face": "(010)", "cells_in_the_ending": 1, "outer_planes_before_relaxing": "Bi, O₂ at 1.1 Å, O₂ at 2.3 Å, Ta₂ at 2.9 Å (the cut goes through a plane of Bi₂, and leaves it partly filled, with Bi)", "on_the_relaxed_bare_face": "each element's outermost atom lies at a depth of 0.0 Å for Bi, 0.4 Å for O and 2.2 Å for Ta", "note": "The lattice lengths are the unstrained crystal's, and the bare levels the strained film's.", "hse06_gap_eV": 4.21, "r2scan_rvv10_gap_without_spin_orbit_coupling_eV": 3.47, "spin_orbit_coupling_included": true, "bare_ionisation_energy_eV": 6.09, "bare_electron_affinity_eV": 1.87}, "fit": "1 cell of BiTaO₄(010) on 2 of RuP₂(010), with [001] along [100], in 29.5 Å² and 96 atoms; the film is strained by +2.9% and +2.6% in the plane and −1.7% along its normal", "values": {"valence_offset_eV": -0.99, "conduction_offset_eV": 2.18, "work_of_separation_J_per_m2": 0.5, "shortest_distance_across_A": 2.95, "interface_dipole_eV": -1.13, "alignment": "straddling (type I), with the lower conduction edge in RuP₂ and the higher valence edge in RuP₂"}, "standard_errors": {}, "definitions": {"valence_offset_eV": "The film's valence edge less the substrate's.", "conduction_offset_eV": "The film's conduction edge less the substrate's.", "work_of_separation_J_per_m2": "The energy to part the interface into two relaxed slabs, with the film still strained.", "shortest_distance_across_A": "The shortest distance between an atom of the substrate and one of the film.", "interface_dipole_eV": "How far joining raises the film's levels against the substrate's, from where a common vacuum level puts them."}, "search": ["the learned potential PET-MAD, with D3's dispersion, relaxed 32 placings, and has a work of separation of 0.60 J/m² for this one", "RuP₂ ends, before relaxing and in one cell of its face, in P, Ru at 0.7 Å, P at 1.5 Å, P at 2.9 Å", "BiTaO₄ ends, before relaxing and in one cell of its face, in Bi, O₂ at 1.1 Å, O₂ at 2.3 Å, Ta₂ at 2.9 Å (the cut goes through a plane of Bi₂, and leaves it partly filled, with Bi)"], "other_endings": [], "bonding": "shortest distance across 2.95 Å (O–P, the film's atom first); contacts within 1.17 times their covalent radii and 0.7 Å of both atoms' shortest: Bi–Ru 3.4 per nm² at 3.06 Å", "structure": {"cell_A": [[0.0, 5.105, 0.0], [-5.778, 0.0, 0.0], [0.0, 0.0, 60.48]], "symbols": "P Ru P P Ru P P Ru P P Ru P P Ru P P Ru P P Ru P P Ru P P Ru P P Ru P P Ru P P Ru P P Ru P P Ru P P Ru P P Ru P Bi O O O O Ta Ta O O O O Bi Bi O O O O Ta Ta O O O O Bi Bi O O O O Ta Ta O O O O Bi Bi O O O O Ta Ta O O O O Bi", "substrate_atoms": 48, "positions_from_the_learned_potential_A": [[-2.89, 4.3, 7.34], [-1.45, 2.59, 8.14], [-2.89, 0.86, 8.79], [-1.44, 3.39, 10.23], [-2.89, 0.0, 11.0], [-1.44, 1.72, 11.72], [-2.89, 4.28, 13.18], [-1.44, 2.55, 13.93], [-2.89, 0.83, 14.67], [-1.44, 3.38, 16.13], [-2.89, 0.0, 16.87], [-1.44, 1.72, 17.62], [-2.89, 4.28, 19.08], [-1.44, 2.55, 19.82], [-2.89, 0.83, 20.56], [-1.44, 3.38, 22.02], [-2.89, 0.0, 22.77], [-1.44, 1.72, 23.51], [-2.89, 4.26, 24.97], [-1.45, 2.55, 25.69], [-2.89, 0.84, 26.44], [-1.44, 3.42, 27.87], [-2.9, 0.07, 28.54], [-1.43, 1.77, 29.32], [-0.0, 4.3, 7.34], [-4.34, 2.59, 8.14], [-5.78, 0.86, 8.79], [-4.33, 3.39, 10.23], [-5.78, 0.0, 11.0], [-4.33, 1.72, 11.72], [0.0, 4.28, 13.18], [-4.33, 2.55, 13.93], [0.0, 0.83, 14.67], [-4.33, 3.38, 16.13], [0.0, 0.0, 16.87], [-4.33, 1.72, 17.62], [0.0, 4.28, 19.08], [-4.33, 2.55, 19.82], [0.0, 0.83, 20.56], [-4.33, 3.38, 22.02], [0.0, 0.0, 22.77], [-4.33, 1.72, 23.51], [-5.78, 4.28, 24.98], [-4.34, 2.55, 25.7], [-5.78, 0.83, 26.48], [-4.35, 3.42, 27.9], [-0.01, 0.06, 28.57], [-4.37, 1.77, 29.36], [-5.22, 1.67, 53.14], [-4.39, 5.01, 52.48], [-1.31, 0.93, 52.62], [-3.04, 2.76, 51.35], [-5.72, 2.7, 51.36], [-1.76, 1.52, 50.83], [-4.53, 4.18, 50.75], [-2.97, 0.2, 50.14], [-0.13, 0.19, 50.13], [-4.24, 3.31, 48.96], [-1.33, 2.35, 49.08], [-5.15, 1.69, 47.9], [-2.29, 3.89, 47.91], [-3.21, 2.3, 46.8], [-0.35, 3.24, 46.77], [-4.53, 0.25, 45.66], [-1.63, 0.22, 45.62], [-5.75, 4.08, 45.02], [-2.86, 1.53, 45.01], [-4.52, 2.77, 44.41], [-1.64, 2.81, 44.37], [-3.24, 0.68, 43.26], [-0.32, 4.86, 43.23], [-5.18, 1.34, 42.12], [-2.27, 4.24, 42.13], [-4.2, 4.9, 40.99], [-1.34, 0.72, 41.02], [-2.93, 2.81, 39.84], [-0.02, 2.77, 39.88], [-1.69, 1.5, 39.23], [-4.58, 4.05, 39.24], [-2.91, 0.22, 38.59], [-0.04, 0.26, 38.63], [-4.23, 3.27, 37.46], [-1.31, 2.35, 37.48], [-5.15, 1.69, 36.34], [-2.29, 3.89, 36.35], [-3.21, 2.27, 35.31], [-0.3, 3.22, 35.16], [-4.64, 0.39, 34.08], [-1.65, 0.16, 34.11], [-5.74, 4.07, 33.37], [-2.95, 1.38, 33.53], [-4.3, 2.98, 32.84], [-1.66, 2.75, 32.94], [-3.19, 0.62, 31.81], [-0.49, 4.58, 31.58], [-2.49, 3.81, 31.24]], "relaxed_positions_A": [[-2.89, 4.3, 7.34], [-1.45, 2.59, 8.14], [-2.89, 0.86, 8.79], [-1.44, 3.39, 10.23], [-2.89, 0.0, 11.0], [-1.44, 1.72, 11.72], [-2.89, 4.28, 13.18], [-1.44, 2.55, 13.93], [-2.89, 0.83, 14.67], [-1.44, 3.38, 16.13], [-2.89, 0.0, 16.87], [-1.44, 1.72, 17.62], [-2.89, 4.28, 19.08], [-1.44, 2.55, 19.82], [-2.89, 0.83, 20.56], [-1.44, 3.38, 22.02], [-2.89, 0.0, 22.77], [-1.44, 1.72, 23.51], [-2.89, 4.26, 24.96], [-1.45, 2.55, 25.7], [-2.89, 0.83, 26.46], [-1.45, 3.4, 27.9], [-2.91, 0.06, 28.55], [-1.43, 1.75, 29.38], [-0.0, 4.3, 7.34], [-4.34, 2.59, 8.14], [-5.78, 0.86, 8.79], [-4.33, 3.39, 10.23], [-5.78, 0.0, 11.0], [-4.33, 1.72, 11.72], [0.0, 4.28, 13.18], [-4.33, 2.55, 13.93], [0.0, 0.83, 14.67], [-4.33, 3.38, 16.13], [0.0, 0.0, 16.87], [-4.33, 1.72, 17.62], [0.0, 4.28, 19.08], [-4.33, 2.55, 19.82], [0.0, 0.83, 20.56], [-4.33, 3.38, 22.02], [0.0, 0.0, 22.77], [-4.33, 1.72, 23.51], [-5.78, 4.26, 24.97], [-4.34, 2.55, 25.7], [-5.78, 0.83, 26.48], [-4.35, 3.38, 27.91], [-0.01, 0.06, 28.56], [-4.37, 1.77, 29.44], [-5.21, 1.72, 53.19], [-4.38, 5.06, 52.53], [-1.3, 0.99, 52.67], [-3.03, 2.81, 51.4], [-5.71, 2.76, 51.41], [-1.75, 1.57, 50.88], [-4.53, 4.23, 50.8], [-2.96, 0.25, 50.19], [-0.13, 0.24, 50.18], [-4.23, 3.36, 49.01], [-1.33, 2.41, 49.13], [-5.14, 1.74, 47.95], [-2.28, 3.94, 47.96], [-3.2, 2.35, 46.85], [-0.34, 3.29, 46.82], [-4.52, 0.3, 45.71], [-1.62, 0.27, 45.67], [-5.74, 4.13, 45.07], [-2.85, 1.58, 45.06], [-4.51, 2.82, 44.46], [-1.63, 2.86, 44.42], [-3.23, 0.73, 43.31], [-0.31, 4.91, 43.28], [-5.17, 1.39, 42.17], [-2.26, 4.29, 42.18], [-4.19, 4.95, 41.04], [-1.33, 0.77, 41.07], [-2.92, 2.86, 39.89], [-0.01, 2.83, 39.93], [-1.68, 1.55, 39.28], [-4.57, 4.1, 39.29], [-2.9, 0.27, 38.64], [-0.03, 0.31, 38.68], [-4.22, 3.32, 37.51], [-1.3, 2.4, 37.53], [-5.14, 1.74, 36.39], [-2.28, 3.94, 36.4], [-3.2, 2.31, 35.36], [-0.3, 3.26, 35.17], [-4.6, 0.41, 34.14], [-1.6, 0.25, 34.15], [-5.72, 4.12, 33.41], [-2.94, 1.42, 33.58], [-4.28, 3.02, 32.88], [-1.66, 2.83, 32.97], [-3.16, 0.64, 31.87], [-0.47, 4.62, 31.62], [-2.47, 3.85, 31.28]], "largest_force_eV_per_A": 0.063}, "notes_on_the_results": {"warnings": ["BiTaO₄'s bare levels, and so the dipole, are those of its partly filled plane, and may be far from a real surface's. So may the line-up, where the crystals hardly bond."]}, "run_times": ["structure search with the learned potential PET-MAD and D3 (96 atoms): 177 s on 16 vCPUs (AMD EPYC).", "r²SCAN+rVV10 potentials and edges of a bulk crystal in our DFT code, 2 runs (6 to 24 atoms): 6 s each on 16 vCPUs (AMD EPYC).", "HSE06 band edges of a bulk crystal in our DFT code (6 atoms): 5 s on 16 vCPUs (AMD EPYC).", "HSE06 band edges of a bulk crystal in our DFT code (24 atoms): 16 s on 60 vCPUs (AMD EPYC).", "r²SCAN+rVV10 relaxation of a slab in our DFT code, 3 runs (48 to 96 atoms): 70 to 351 s each on 16 vCPUs (Intel Xeon).", "r²SCAN+rVV10 single point of a slab in our DFT code, 3 runs (48 to 96 atoms): 22 to 105 s each on 16 vCPUs (Intel Xeon)."]}